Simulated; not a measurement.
{"formula": "CuCm2O4", "space_group": "I4/mmm", "property": "a calculation that gave no result", "of": {"calculation": "a metal's optical spectrum", "settings": {"wavelength": 633, "thickness": 10, "windows": true}}, "method": {"name": "a metal's optical spectrum, for the crystal as relaxed in r²SCAN+U (U = 3 eV on Cu)", "program": "dft"}, "notes": ["The remaining notes are on the crystal's structure and ground state.", "Nearly all the compounds of Cm from which the hull is built are copies of like elements' compounds, so a missing competing phase is likelier than usual.", "r²SCAN+U can choose the wrong magnetic order, or give one to a crystal that really has none."], "caution": "The crystal's structure or ground state is in some doubt; see the notes after the results.", "structure": {"cell": {"a": 3.929, "c": 12.118}, "sites": [["Cu", "2a", 0, 0, 0], ["Cm", "4e", 0, 0, 0.3516], ["O", "4c", 0, 0.5, 0], ["O", "4d", 0, 0.5, 0.25]], "relaxed_in": "r²SCAN+U (U = 3 eV on Cu)", "starting_structure": "a guess, made by putting other elements into another crystal's structure, with its cell estimated from like compounds, by learned potentials and a fit to DFT's volumes"}, "ground_state": {"method": "r²SCAN+U", "program": "dft", "energy_above_hull_meV_per_atom": 0, "magnetic_order": "antiferromagnetic"}, "notes_on_the_results": {"notes": ["It stopped with an error.", "The remaining notes are on the crystal's structure and ground state.", "The crystal comes out as a metal with its U, which suits insulators: a U favours moments, and an order of charges or orbitals that would open a gap can be missed.", "Spin–orbit coupling takes the ground state's density of states at the Fermi level from 0.14 to 0.27 per eV per atom."]}, "run_times": {"this_calculation": ["The DFT code, check of an input that wasn't run, unfinished: 1 s on 16 vCPUs (AMD EPYC)."]}}